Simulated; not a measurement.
{"series": "Wet etching by F⁻, with 3 further water molecules: Si(NH₂)–NHSiH₃, with NH₂ or NHSiH₃ on the centre", "what_changes": "the number of NHSiH₃ groups on the centre", "about": "These values are gathered from the members' own records, and the series may have further members that aren't given here. A pair of members is compared in the methods that have both. The methods disagree on it if two put it in opposite orders, each by more than any stated margin, and it's otherwise too close to tell if one is within that margin. Signs are counted likewise. A percentage is null where the mean size is within the margin. Agreement between methods doesn't show that they're right.", "quantities": [{"quantity": "the free-energy barrier at 25 °C, in kJ/mol, as the largest rise from the separate reactants, their complex or an intermediate", "methods_and_checks": ["Each cluster is a free molecule, whose name gives the bond that breaks after a dash, or as atoms 1 and 2 of its SMILES, and one step's rate isn't a film's etch rate. The functionals' values are def2-TZVPD single points by PySCF 2.15.1, in SMD water unless another continuum is named, on B3LYP-D4's structures, which a learned potential proposed, and with B3LYP-D4's vibrations. Any CCSD(T) is Psi4 1.11's DLPNO, with MP2's correction to the basis limit and ωB97M-V's solvation. The separate reactants are the cluster alone, and the etchant with its waters, each at 1 mol/L but for water, which is pure. Every method's barrier is along the path whose top is the lowest found by ωB97M-V, though it may start from a minimum beside that path, and every method's highest free energy is on that same path, which needn't be the lowest by the other methods. These calculations missed their check against measurements. ωB97M-V's barriers are 13 kJ/mol (17%) off on average for molecules in water, and order 49 of 53 clearly different pairs rightly, but its differences are about as far off as the measured ones are large. Against films' etch rates it's 27 kJ/mol (30%) off for Si, Ge and their compounds, and 44 (54%) too low for metals' oxides. It orders only 24 of 35 clear pairs of films rightly, and wrongly makes nitride faster than silica in dilute HF, and Ge slower than Si in H₂O₂."], "members": [{"member": "Si(NH₂)₃–NHSiH₃", "note": "Associative.", "ωB97M-V": 85.3, "PBE0-D3(BJ)": 85.6, "r²SCAN-D4": 77.5, "LC-ωPBE-D3(BJ)": 93.7, "CCSD(T)": 92.0, "ωB97M-V in C-PCM": 94.1}, {"member": "Si(NHSiH₃)(NH₂)₂–NHSiH₃", "note": "Associative.", "ωB97M-V": 79.9, "PBE0-D3(BJ)": 83.0, "r²SCAN-D4": 73.1, "LC-ωPBE-D3(BJ)": 88.0, "ωB97M-V in C-PCM": 81.9}, {"member": "Si(NHSiH₃)₂(NH₂)–NHSiH₃", "note": "Associative.", "ωB97M-V": 77.3, "PBE0-D3(BJ)": 83.0, "r²SCAN-D4": 69.8, "LC-ωPBE-D3(BJ)": 89.1, "ωB97M-V in C-PCM": 80.3}], "agreement": {"margin": 4.0, "all methods": {"on_each_member's_sign": {"agree": 3, "disagree": 0}, "on_each_pair's_order": {"agree": 0, "disagree": 0, "too_close_to_tell": 3}}, "PBE0-D3(BJ) against ωB97M-V": {"on_each_member's_sign": {"agree": 3, "disagree": 0}, "on_each_pair's_order": {"agree": 0, "disagree": 0, "too_close_to_tell": 3}, "mean_difference": 3.03, "mean_absolute_difference_as_percent_of_the_mean_size": 3.8, "mean_absolute_difference_in_changes_between_members_as_percent_of_their_mean_size": 67.5}, "r²SCAN-D4 against ωB97M-V": {"on_each_member's_sign": {"agree": 3, "disagree": 0}, "on_each_pair's_order": {"agree": 2, "disagree": 0, "too_close_to_tell": 1}, "mean_difference": -7.37, "mean_absolute_difference_as_percent_of_the_mean_size": 9.1, "mean_absolute_difference_in_changes_between_members_as_percent_of_their_mean_size": 12.5}, "LC-ωPBE-D3(BJ) against ωB97M-V": {"on_each_member's_sign": {"agree": 3, "disagree": 0}, "on_each_pair's_order": {"agree": 2, "disagree": 0, "too_close_to_tell": 1}, "mean_difference": 9.43, "mean_absolute_difference_as_percent_of_the_mean_size": 11.7, "mean_absolute_difference_in_changes_between_members_as_percent_of_their_mean_size": 46.3}, "ωB97M-V in C-PCM against ωB97M-V": {"on_each_member's_sign": {"agree": 3, "disagree": 0}, "on_each_pair's_order": {"agree": 2, "disagree": 0, "too_close_to_tell": 1}, "mean_difference": 4.6, "mean_absolute_difference_as_percent_of_the_mean_size": 5.7, "mean_absolute_difference_in_changes_between_members_as_percent_of_their_mean_size": 85.0}}}, {"quantity": "the path's highest free energy above the separate reactants at 25 °C, in kJ/mol", "methods_and_checks": ["Each cluster is a free molecule, whose name gives the bond that breaks after a dash, or as atoms 1 and 2 of its SMILES, and one step's rate isn't a film's etch rate. The functionals' values are def2-TZVPD single points by PySCF 2.15.1, in SMD water unless another continuum is named, on B3LYP-D4's structures, which a learned potential proposed, and with B3LYP-D4's vibrations. Any CCSD(T) is Psi4 1.11's DLPNO, with MP2's correction to the basis limit and ωB97M-V's solvation. The separate reactants are the cluster alone, and the etchant with its waters, each at 1 mol/L but for water, which is pure. Every method's barrier is along the path whose top is the lowest found by ωB97M-V, though it may start from a minimum beside that path, and every method's highest free energy is on that same path, which needn't be the lowest by the other methods. These calculations missed their check against measurements. ωB97M-V's barriers are 13 kJ/mol (17%) off on average for molecules in water, and order 49 of 53 clearly different pairs rightly, but its differences are about as far off as the measured ones are large. Against films' etch rates it's 27 kJ/mol (30%) off for Si, Ge and their compounds, and 44 (54%) too low for metals' oxides. It orders only 24 of 35 clear pairs of films rightly, and wrongly makes nitride faster than silica in dilute HF, and Ge slower than Si in H₂O₂."], "members": [{"member": "Si(NH₂)₃–NHSiH₃", "ωB97M-V": 85.3, "PBE0-D3(BJ)": 85.6, "r²SCAN-D4": 77.5, "LC-ωPBE-D3(BJ)": 93.7, "CCSD(T)": 92.0, "ωB97M-V in C-PCM": 94.1}, {"member": "Si(NHSiH₃)(NH₂)₂–NHSiH₃", "ωB97M-V": 79.9, "PBE0-D3(BJ)": 83.0, "r²SCAN-D4": 73.1, "LC-ωPBE-D3(BJ)": 88.0, "ωB97M-V in C-PCM": 81.9}, {"member": "Si(NHSiH₃)₂(NH₂)–NHSiH₃", "ωB97M-V": 77.3, "PBE0-D3(BJ)": 83.0, "r²SCAN-D4": 69.8, "LC-ωPBE-D3(BJ)": 89.1, "ωB97M-V in C-PCM": 80.3}], "agreement": {"margin": 4.0, "all methods": {"on_each_member's_sign": {"agree": 3, "disagree": 0}, "on_each_pair's_order": {"agree": 0, "disagree": 0, "too_close_to_tell": 3}}, "PBE0-D3(BJ) against ωB97M-V": {"on_each_member's_sign": {"agree": 3, "disagree": 0}, "on_each_pair's_order": {"agree": 0, "disagree": 0, "too_close_to_tell": 3}, "mean_difference": 3.03, "mean_absolute_difference_as_percent_of_the_mean_size": 3.8, "mean_absolute_difference_in_changes_between_members_as_percent_of_their_mean_size": 67.5}, "r²SCAN-D4 against ωB97M-V": {"on_each_member's_sign": {"agree": 3, "disagree": 0}, "on_each_pair's_order": {"agree": 2, "disagree": 0, "too_close_to_tell": 1}, "mean_difference": -7.37, "mean_absolute_difference_as_percent_of_the_mean_size": 9.1, "mean_absolute_difference_in_changes_between_members_as_percent_of_their_mean_size": 12.5}, "LC-ωPBE-D3(BJ) against ωB97M-V": {"on_each_member's_sign": {"agree": 3, "disagree": 0}, "on_each_pair's_order": {"agree": 2, "disagree": 0, "too_close_to_tell": 1}, "mean_difference": 9.43, "mean_absolute_difference_as_percent_of_the_mean_size": 11.7, "mean_absolute_difference_in_changes_between_members_as_percent_of_their_mean_size": 46.3}, "ωB97M-V in C-PCM against ωB97M-V": {"on_each_member's_sign": {"agree": 3, "disagree": 0}, "on_each_pair's_order": {"agree": 2, "disagree": 0, "too_close_to_tell": 1}, "mean_difference": 4.6, "mean_absolute_difference_as_percent_of_the_mean_size": 5.7, "mean_absolute_difference_in_changes_between_members_as_percent_of_their_mean_size": 85.0}}}]}